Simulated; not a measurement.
{"series": "Diffusion of In in place of Al, with one Al vacancy, along grain boundaries of Al3Sc (L12)", "what_changes": "the boundary", "about": "These values are gathered from the members' own records, and the series may have further members that aren't given here. A pair of members is compared in the methods that have both. The methods disagree on it if two put it in opposite orders, each by more than any stated margin, and it's otherwise too close to tell if one is within that margin. Signs are counted likewise. A percentage is null where the mean size is within the margin. Agreement between methods doesn't show that they're right.", "quantities": [{"quantity": "migration barrier in the easiest direction, in eV", "methods_and_checks": ["r²SCAN forms and saddles in the DFT code, from a learned potential's search, with the other methods as single points on those structures, scaled to their own lattices. They're at 0 K, with one defect in a small periodic cell. Each migration barrier counts from the lowest state in its own cell, so a boundary that binds the mover can have a higher one than the crystal and still carry more. A migration barrier leaves out the cost of forming the defect. Antisites weren't sought beside a guest, while one of the host's own defects stands for any small group that was found with that atom less or more. Too few measurements could be compared to pass or fail our migration barriers in conducting compounds. The mean error of r²SCAN was 1.56 eV for 3 loosely measured activation energies of guests in films of TiN (205% of their size, with all of ours too high). Such measurements disagree widely, and a film may have open gaps between its grains."], "members": [{"member": "Σ5 (210)[001] symmetric tilt boundary", "r²SCAN": 1.16, "PBEsol": 0.91, "RPBE": 0.97}, {"member": "Σ3 (112)[1-10] symmetric tilt boundary", "r²SCAN": 1.25, "PBEsol": 1.06, "RPBE": 1.09}, {"member": "Σ5 (310)[001] symmetric tilt boundary", "r²SCAN": 1.38, "PBEsol": 1.25, "RPBE": 1.18}], "agreement": {"margin": 0.05, "all methods": {"on_each_member's_sign": {"agree": 3, "disagree": 0}, "on_each_pair's_order": {"agree": 3, "disagree": 0}}, "PBEsol against r²SCAN": {"on_each_member's_sign": {"agree": 3, "disagree": 0}, "on_each_pair's_order": {"agree": 3, "disagree": 0}, "mean_difference": -0.19, "mean_absolute_difference_as_percent_of_the_mean_size": 15.0, "mean_absolute_difference_in_changes_between_members_as_percent_of_their_mean_size": 54.5}, "RPBE against r²SCAN": {"on_each_member's_sign": {"agree": 3, "disagree": 0}, "on_each_pair's_order": {"agree": 3, "disagree": 0}, "mean_difference": -0.183, "mean_absolute_difference_as_percent_of_the_mean_size": 14.5, "mean_absolute_difference_in_changes_between_members_as_percent_of_their_mean_size": 18.2}}}, {"quantity": "segregation energy of the lowest state, in eV (negative where it's bound)", "methods_and_checks": ["r²SCAN forms and saddles in the DFT code, from a learned potential's search, with the other methods as single points on those structures, scaled to their own lattices. They're at 0 K, with one defect in a small periodic cell. Each migration barrier counts from the lowest state in its own cell, so a boundary that binds the mover can have a higher one than the crystal and still carry more. A migration barrier leaves out the cost of forming the defect. Antisites weren't sought beside a guest, while one of the host's own defects stands for any small group that was found with that atom less or more. Too few measurements could be compared to pass or fail our migration barriers in conducting compounds. The mean error of r²SCAN was 1.56 eV for 3 loosely measured activation energies of guests in films of TiN (205% of their size, with all of ours too high). Such measurements disagree widely, and a film may have open gaps between its grains. "], "members": [{"member": "Σ5 (210)[001] symmetric tilt boundary", "r²SCAN": -1.28, "PBEsol": -1.25, "RPBE": -1.17}, {"member": "Σ3 (112)[1-10] symmetric tilt boundary", "r²SCAN": -0.53, "PBEsol": -0.35, "RPBE": -0.36}, {"member": "Σ5 (310)[001] symmetric tilt boundary", "r²SCAN": -1.33, "PBEsol": -1.32, "RPBE": -1.15}], "agreement": {"margin": 0.05, "all methods": {"on_each_member's_sign": {"agree": 3, "disagree": 0}, "on_each_pair's_order": {"agree": 2, "disagree": 0, "too_close_to_tell": 1}}, "PBEsol against r²SCAN": {"on_each_member's_sign": {"agree": 3, "disagree": 0}, "on_each_pair's_order": {"agree": 2, "disagree": 0, "too_close_to_tell": 1}, "mean_difference": 0.0733, "mean_absolute_difference_as_percent_of_the_mean_size": 7.0, "mean_absolute_difference_in_changes_between_members_as_percent_of_their_mean_size": 21.3}, "RPBE against r²SCAN": {"on_each_member's_sign": {"agree": 3, "disagree": 0}, "on_each_pair's_order": {"agree": 2, "disagree": 0, "too_close_to_tell": 1}, "mean_difference": 0.153, "mean_absolute_difference_as_percent_of_the_mean_size": 14.6, "mean_absolute_difference_in_changes_between_members_as_percent_of_their_mean_size": 8.8}}}, {"quantity": "migration barrier in the easiest direction less the perfect crystal's, in eV", "methods_and_checks": ["r²SCAN forms and saddles in the DFT code, from a learned potential's search, with the other methods as single points on those structures, scaled to their own lattices. They're at 0 K, with one defect in a small periodic cell. Each migration barrier counts from the lowest state in its own cell, so a boundary that binds the mover can have a higher one than the crystal and still carry more. A migration barrier leaves out the cost of forming the defect. Antisites weren't sought beside a guest, while one of the host's own defects stands for any small group that was found with that atom less or more. Too few measurements could be compared to pass or fail our migration barriers in conducting compounds. The mean error of r²SCAN was 1.56 eV for 3 loosely measured activation energies of guests in films of TiN (205% of their size, with all of ours too high). Such measurements disagree widely, and a film may have open gaps between its grains."], "members": [{"member": "Σ5 (210)[001] symmetric tilt boundary", "r²SCAN": 0.01, "PBEsol": -0.14, "RPBE": -0.01}, {"member": "Σ3 (112)[1-10] symmetric tilt boundary", "r²SCAN": 0.11, "PBEsol": 0.02, "RPBE": 0.1}, {"member": "Σ5 (310)[001] symmetric tilt boundary", "r²SCAN": 0.23, "PBEsol": 0.2, "RPBE": 0.2}], "agreement": {"margin": 0.05, "all methods": {"on_each_member's_sign": {"agree": 1, "disagree": 0, "too_close_to_tell": 2}, "on_each_pair's_order": {"agree": 3, "disagree": 0}}, "PBEsol against r²SCAN": {"on_each_member's_sign": {"agree": 1, "disagree": 0, "too_close_to_tell": 2}, "on_each_pair's_order": {"agree": 3, "disagree": 0}, "mean_difference": -0.09, "mean_absolute_difference_as_percent_of_the_mean_size": 77.1, "mean_absolute_difference_in_changes_between_members_as_percent_of_their_mean_size": 54.5}, "RPBE against r²SCAN": {"on_each_member's_sign": {"agree": 2, "disagree": 0, "too_close_to_tell": 1}, "on_each_pair's_order": {"agree": 3, "disagree": 0}, "mean_difference": -0.02, "mean_absolute_difference_as_percent_of_the_mean_size": 17.1, "mean_absolute_difference_in_changes_between_members_as_percent_of_their_mean_size": 9.1}}}, {"quantity": "activation energy of that mover's dilute flux in the easiest direction less the perfect crystal's, in eV (with the segregation energy counted)", "methods_and_checks": ["r²SCAN forms and saddles in the DFT code, from a learned potential's search, with the other methods as single points on those structures, scaled to their own lattices. They're at 0 K, with one defect in a small periodic cell. Each migration barrier counts from the lowest state in its own cell, so a boundary that binds the mover can have a higher one than the crystal and still carry more. A migration barrier leaves out the cost of forming the defect. Antisites weren't sought beside a guest, while one of the host's own defects stands for any small group that was found with that atom less or more. Too few measurements could be compared to pass or fail our migration barriers in conducting compounds. The mean error of r²SCAN was 1.56 eV for 3 loosely measured activation energies of guests in films of TiN (205% of their size, with all of ours too high). Such measurements disagree widely, and a film may have open gaps between its grains. "], "members": [{"member": "Σ5 (210)[001] symmetric tilt boundary", "r²SCAN": -1.26, "PBEsol": -1.39, "RPBE": -1.18}, {"member": "Σ3 (112)[1-10] symmetric tilt boundary", "r²SCAN": -0.42, "PBEsol": -0.34, "RPBE": -0.26}, {"member": "Σ5 (310)[001] symmetric tilt boundary", "r²SCAN": -1.1, "PBEsol": -1.12, "RPBE": -0.96}], "agreement": {"margin": 0.05, "all methods": {"on_each_member's_sign": {"agree": 3, "disagree": 0}, "on_each_pair's_order": {"agree": 3, "disagree": 0}}, "PBEsol against r²SCAN": {"on_each_member's_sign": {"agree": 3, "disagree": 0}, "on_each_pair's_order": {"agree": 3, "disagree": 0}, "mean_difference": -0.0233, "mean_absolute_difference_as_percent_of_the_mean_size": 8.3, "mean_absolute_difference_in_changes_between_members_as_percent_of_their_mean_size": 25.0}, "RPBE against r²SCAN": {"on_each_member's_sign": {"agree": 3, "disagree": 0}, "on_each_pair's_order": {"agree": 3, "disagree": 0}, "mean_difference": 0.127, "mean_absolute_difference_as_percent_of_the_mean_size": 13.7, "mean_absolute_difference_in_changes_between_members_as_percent_of_their_mean_size": 9.5}}}]}